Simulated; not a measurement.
{"material": "P3₁21 Se(10-10) on P4mm BaTiO₃(110)", "family": "junctions of semiconductors and insulators", "design": {"substrate": "BaTiO3", "film": "Se", "fit": 1}, "method": "One abrupt interface between two stoichiometric slabs in vacuum, at 0 K, with the film strained to the substrate. Indices are on the axes of each space group's standard setting. Each crystal was relaxed beforehand in r²SCAN+rVV10 in VASP. The learned potential PET-MAD ranked its faces and endings, and with D3 chose the arrangement, and but for magnetic metals and some other magnets set the film's thinning and inner displacements and each slab's far face, which DFT holds as they are. r²SCAN+rVV10 in our DFT code (PAW, 480 eV, dipole correction) relaxed up to 6 Å on each side of the interface, and the same atoms of each slab alone, for up to three pairs of endings. The values are those of the pair with the highest work of separation less the cost of its two cuts, which is the potential's less what the bare slabs gain in DFT. Band edges are those of the unstrained bulk crystals in HSE06, plus any spin–orbit shift from r²SCAN in VASP, lined up by the atoms' potentials in each slab's middle, and followed to the interface along any field there.", "check_against_measurements": {"summary": "The valence offsets were compared with published measurements on 103 pairs, whatever face was measured, and the conduction offsets on 40, many of them derived from measured gaps. They were 0.91 and 0.93 eV off (root mean square). Half of the valence offsets were within 0.38 eV, but 19 missed by over 1 eV, and the worst by 3.9 eV. Sorted afterwards, those with a face that is said to be made neutral by a partly filled plane, or with a warning of a field, did no better than predicting no change, and those with a gap of over 6 eV were about 1.2 eV off. The work and the dipole are unchecked. About a fifth of the library was added after this comparison: most of its magnets, ordered alloys and semimetals, every crystal of over 24 atoms, and those with Pr, Nd or a noble gas.", "properties": {"valence offset": {"bar": "missed, with a mean error in a change of 0.92 eV, against a bar of 0.35 and 1.76 for predicting no change", "least_change_taken_as_resolved": "0.95 eV"}, "conduction offset": {"bar": "missed, with a mean error in a change of 0.70 eV, against a bar of 0.35 and 1.42 for predicting no change", "least_change_taken_as_resolved": "0.95 eV"}}}, "warnings": ["Nothing tests how far the two crystals would react in time, or whether this interface could be grown. Other faces, endings or oxygen contents can give very different values."], "caution": "Some of these results are doubtful; see the notes after them.", "substrate": {"formula": "BaTiO3", "space_group": "P4mm", "lattice_lengths_A": [3.976, 3.976, 4.038], "face": "(110)", "cells_in_the_ending": 1, "outer_planes_before_relaxing": "O, BaTiO at 1.4 Å, O₂ at 2.8 Å (the cut goes through a plane of O₂, and leaves it partly filled, with O)", "on_the_relaxed_bare_face": "each element's outermost atom lies at a depth of 0.0 Å for O, 1.0 Å for Ba and 1.2 Å for Ti", "hse06_gap_eV": 3.28, "r2scan_rvv10_gap_without_spin_orbit_coupling_eV": 2.21, "spin_orbit_coupling_included": true, "bare_ionisation_energy_eV": 6.91, "bare_electron_affinity_eV": 3.62}, "film": {"formula": "Se", "space_group": "P3_121", "lattice_lengths_A": [4.312, 4.312, 5.031], "face": "(10-10)", "cells_in_the_ending": 1, "outer_planes_before_relaxing": "Se, Se at 0.9 Å, Se at 1.7 Å", "note": "The lattice lengths are the unstrained crystal's, and the bare levels the strained film's.", "hse06_gap_eV": 1.57, "r2scan_rvv10_gap_without_spin_orbit_coupling_eV": 1.09, "spin_orbit_coupling_included": true, "bare_ionisation_energy_eV": 5.39, "bare_electron_affinity_eV": 3.81}, "fit": "4 cells of Se(10-10) on 4 of BaTiO₃(110), with [1-21-3] along [1-11], in 90.8 Å² and 212 atoms; the film is strained by +4.9% and −0.2% in the plane and −3.0% along its normal", "values": {"valence_offset_eV": 1.48, "conduction_offset_eV": -0.23, "work_of_separation_J_per_m2": 0.32, "shortest_distance_across_A": 2.57, "interface_dipole_eV": -0.03, "alignment": "straddling (type I), with the lower conduction edge in Se and the higher valence edge in Se"}, "standard_errors": {}, "definitions": {"valence_offset_eV": "The film's valence edge less the substrate's.", "conduction_offset_eV": "The film's conduction edge less the substrate's.", "work_of_separation_J_per_m2": "The energy to part the interface into two relaxed slabs, with the film still strained.", "shortest_distance_across_A": "The shortest distance between an atom of the substrate and one of the film.", "interface_dipole_eV": "How far joining raises the film's levels against the substrate's, from where a common vacuum level puts them."}, "search": ["the learned potential PET-MAD, with D3's dispersion, relaxed 32 placings, and has a work of separation of 0.39 J/m² for this one", "BaTiO₃ ends, before relaxing and in one cell of its face, in O, BaTiO at 1.4 Å, O₂ at 2.8 Å (the cut goes through a plane of O₂, and leaves it partly filled, with O)", "Se ends, before relaxing and in one cell of its face, in Se, Se at 0.9 Å, Se at 1.7 Å", "Se is chiral, and the search may have laid it in either hand"], "other_endings": [], "bonding": "shortest distance across 2.57 Å (Se–O, the film's atom first); contacts within 1.17 times their covalent radii and 0.7 Å of both atoms' shortest: Se–Ba 2.2 per nm² at 3.61–3.80 Å", "structure": {"cell_A": [[4.038, 5.623, 0.0], [-12.114, 5.623, 0.0], [0.0, 0.0, 56.0]], "symbols": "O Ba Ti O O O Ba Ti O O O Ba Ti O O O Ba Ti O O O Ba Ti O O O Ba Ti O O O Ba Ti O O O Ba Ti O O O Ba Ti O O O Ba Ti O O O Ba Ti O O O Ba Ti O O O Ba Ti O O O Ba Ti O O O Ba Ti O O O Ba Ti O O O Ba Ti O O O Ba Ti O O O Ba Ti O O O Ba Ti O O O Ba Ti O O O Ba Ti O O O Ba Ti O O O Ba Ti O O O Ba Ti O O O Ba Ti O O O Ba Ti O O O Ba Ti O O Se Se Se Se Se Se Se Se Se Se Se Se Se Se Se Se Se Se Se Se Se Se Se Se Se Se Se Se Se Se Se Se Se Se Se Se Se Se Se Se Se Se Se Se Se Se Se Se Se Se Se Se Se Se Se Se Se Se Se Se Se Se Se Se Se Se Se Se Se Se Se Se", "substrate_atoms": 140, "positions_from_the_learned_potential_A": [[-6.1, 7.02, 7.42], [-8.08, 5.62, 8.44], [-6.02, 8.22, 8.69], [-4.11, 8.55, 8.6], [-6.12, 9.98, 9.93], [-6.09, 7.08, 10.09], [-8.06, 8.41, 11.44], [-5.97, 5.54, 11.4], [-4.13, 5.61, 11.4], [-6.1, 7.03, 12.82], [-6.1, 9.84, 12.82], [-8.06, 5.62, 14.23], [-5.99, 8.43, 14.23], [-4.12, 8.43, 14.23], [-6.1, 9.84, 15.64], [-6.1, 7.03, 15.64], [-8.06, 8.43, 17.04], [-5.99, 5.62, 17.04], [-4.12, 5.62, 17.04], [-6.1, 7.03, 18.45], [-6.1, 9.84, 18.45], [-8.06, 5.62, 19.85], [-5.99, 8.43, 19.85], [-4.12, 8.43, 19.85], [-6.1, 9.87, 21.29], [-6.11, 7.08, 21.22], [-8.06, 8.43, 22.64], [-5.99, 5.57, 22.71], [-4.14, 5.65, 22.7], [-6.1, 7.14, 23.96], [-6.12, 10.0, 24.16], [-8.08, 5.58, 25.8], [-6.02, 8.25, 25.41], [-4.12, 8.53, 25.46], [-6.13, 6.98, 26.6], [-2.06, 7.02, 7.42], [-4.04, 5.62, 8.44], [-1.98, 8.22, 8.69], [-4.11, 2.93, 8.6], [-6.12, 4.35, 9.93], [-2.05, 7.08, 10.09], [-4.02, 8.41, 11.44], [-1.93, 5.54, 11.4], [-0.09, 5.61, 11.4], [-2.06, 7.03, 12.82], [-6.1, 4.22, 12.82], [-4.03, 5.62, 14.23], [-5.99, 2.81, 14.23], [-4.12, 2.81, 14.23], [-6.1, 4.22, 15.64], [-2.06, 7.03, 15.64], [-4.03, 8.43, 17.04], [-1.95, 5.62, 17.04], [-0.08, 5.62, 17.04], [-2.06, 7.03, 18.45], [-6.1, 4.22, 18.45], [-4.03, 5.62, 19.85], [-5.99, 2.81, 19.85], [-4.12, 2.81, 19.85], [-6.1, 4.24, 21.29], [-2.07, 7.07, 21.23], [-4.03, 8.43, 22.64], [-1.93, 5.57, 22.69], [-0.09, 5.65, 22.68], [-2.05, 7.12, 23.99], [-6.13, 4.39, 24.17], [-4.02, 5.63, 25.63], [-1.98, 8.25, 25.41], [-4.12, 2.95, 25.48], [-2.07, 7.05, 26.67], [-10.14, 7.02, 7.42], [-8.08, 11.24, 8.44], [-10.05, 8.22, 8.69], [-8.15, 8.55, 8.6], [1.96, 4.35, 9.93], [-10.13, 7.08, 10.09], [0.02, 2.79, 11.44], [-10.01, 5.54, 11.4], [-8.17, 5.61, 11.4], [-10.14, 7.03, 12.82], [1.97, 4.22, 12.82], [-12.1, 5.62, 14.23], [-10.03, 8.43, 14.23], [-8.16, 8.43, 14.23], [1.97, 4.22, 15.64], [-10.14, 7.03, 15.64], [0.01, 2.81, 17.04], [-10.03, 5.62, 17.04], [-8.16, 5.62, 17.04], [-10.14, 7.03, 18.45], [1.97, 4.22, 18.45], [-12.1, 5.62, 19.85], [-10.03, 8.43, 19.85], [-8.16, 8.43, 19.85], [1.97, 4.25, 21.29], [-10.15, 7.08, 21.21], [0.02, 2.81, 22.63], [-10.01, 5.56, 22.71], [-8.17, 5.65, 22.68], [-10.13, 7.13, 23.96], [1.96, 4.39, 24.15], [4.02, 5.63, 25.65], [-10.06, 8.21, 25.41], [-8.16, 8.56, 25.49], [-10.12, 6.96, 26.61], [-2.06, 1.4, 7.42], [-0.0, 5.62, 8.44], [-1.98, 2.59, 8.69], [-0.07, 2.93, 8.6], [-2.08, 4.35, 9.93], [-2.05, 1.46, 10.09], [-4.02, 2.79, 11.44], [2.1, 5.54, 11.4], [3.95, 5.61, 11.4], [-2.06, 1.41, 12.82], [-2.06, 4.22, 12.82], [0.01, 5.62, 14.23], [-1.95, 2.81, 14.23], [-0.08, 2.81, 14.23], [-2.06, 4.22, 15.64], [-2.06, 1.41, 15.64], [-4.03, 2.81, 17.04], [2.09, 5.62, 17.04], [3.95, 5.62, 17.04], [-2.06, 1.41, 18.45], [-2.06, 4.22, 18.45], [0.01, 5.62, 19.85], [-1.95, 2.81, 19.85], [-0.08, 2.81, 19.85], [-2.06, 4.25, 21.3], [-2.07, 1.46, 21.21], [-4.03, 2.82, 22.63], [2.1, 5.55, 22.7], [3.95, 5.65, 22.68], [-2.06, 1.51, 23.95], [-2.07, 4.39, 24.17], [0.01, 5.62, 25.71], [-1.97, 2.63, 25.35], [-0.05, 2.93, 25.45], [-2.05, 1.44, 26.61], [2.04, 5.81, 48.58], [-8.01, 10.56, 47.84], [-10.75, 6.74, 46.93], [2.58, 3.63, 44.86], [-0.43, 1.31, 44.02], [-6.16, 10.17, 43.22], [2.08, 5.74, 41.26], [-8.0, 10.44, 40.4], [-10.7, 6.66, 39.6], [2.59, 3.63, 37.64], [-0.43, 1.31, 36.78], [-6.16, 10.17, 35.97], [2.08, 5.74, 34.02], [-7.98, 10.44, 33.14], [-10.68, 6.63, 32.36], [-9.49, 9.26, 30.2], [-0.35, 1.39, 29.35], [-6.31, 9.97, 28.33], [-4.02, 8.62, 48.58], [-1.96, 7.75, 47.84], [-4.69, 3.93, 46.93], [-3.48, 6.44, 44.86], [-6.48, 4.12, 44.02], [-0.1, 7.36, 43.22], [-3.97, 8.55, 41.26], [-1.94, 7.63, 40.4], [-4.64, 3.84, 39.6], [-3.47, 6.44, 37.64], [-6.48, 4.12, 36.78], [-0.1, 7.36, 35.97], [-3.97, 8.55, 34.02], [-1.91, 7.58, 33.25], [-4.64, 3.75, 32.4], [-3.44, 6.33, 30.59], [-6.42, 4.23, 28.98], [-0.18, 7.24, 28.79], [-3.01, 4.4, 48.58], [-0.95, 3.53, 47.84], [0.36, 5.34, 46.93], [-2.47, 2.23, 44.86], [-1.44, 5.52, 44.02], [0.91, 3.14, 43.22], [-2.96, 4.33, 41.26], [-0.93, 3.41, 40.4], [0.41, 5.25, 39.6], [-2.46, 2.22, 37.64], [-1.44, 5.52, 36.78], [0.91, 3.14, 35.97], [-2.96, 4.33, 34.02], [-0.9, 3.4, 33.18], [0.42, 5.21, 32.37], [-2.42, 2.08, 30.31], [-1.47, 5.41, 29.6], [0.82, 3.38, 28.69], [-9.07, 7.22, 48.58], [-7.0, 6.34, 47.84], [-5.7, 8.15, 46.93], [-8.53, 5.04, 44.86], [-7.49, 8.33, 44.02], [-5.15, 5.95, 43.22], [-9.02, 7.14, 41.26], [-6.99, 6.23, 40.4], [-5.65, 8.06, 39.6], [-8.52, 5.04, 37.64], [-7.49, 8.33, 36.78], [-5.15, 5.95, 35.97], [-9.02, 7.14, 34.02], [-6.99, 6.23, 33.09], [-5.65, 8.05, 32.37], [-8.59, 4.99, 29.81], [-7.61, 8.17, 29.2], [-5.02, 6.19, 28.84]], "relaxed_positions_A": [[-6.1, 7.02, 7.42], [-8.08, 5.62, 8.44], [-6.02, 8.22, 8.69], [-4.11, 8.55, 8.6], [-6.12, 9.98, 9.93], [-6.09, 7.08, 10.09], [-8.06, 8.41, 11.44], [-5.97, 5.54, 11.4], [-4.13, 5.61, 11.4], [-6.1, 7.03, 12.82], [-6.1, 9.84, 12.82], [-8.06, 5.62, 14.23], [-5.99, 8.43, 14.23], [-4.12, 8.43, 14.23], [-6.1, 9.84, 15.64], [-6.1, 7.03, 15.64], [-8.06, 8.43, 17.04], [-5.99, 5.62, 17.04], [-4.12, 5.62, 17.04], [-6.1, 7.03, 18.45], [-6.1, 9.84, 18.45], [-8.06, 5.62, 19.85], [-5.99, 8.43, 19.85], [-4.12, 8.43, 19.85], [-6.1, 9.86, 21.29], [-6.11, 7.06, 21.23], [-8.08, 8.44, 22.65], [-5.98, 5.58, 22.68], [-4.13, 5.66, 22.69], [-6.1, 7.13, 23.97], [-6.13, 10.01, 24.17], [-8.08, 5.61, 25.66], [-6.03, 8.27, 25.39], [-4.12, 8.55, 25.44], [-6.14, 7.02, 26.62], [-2.06, 7.02, 7.42], [-4.04, 5.62, 8.44], [-1.98, 8.22, 8.69], [-4.11, 2.93, 8.6], [-6.12, 4.35, 9.93], [-2.05, 7.08, 10.09], [-4.02, 8.41, 11.44], [-1.93, 5.54, 11.4], [-0.09, 5.61, 11.4], [-2.06, 7.03, 12.82], [-6.1, 4.22, 12.82], [-4.03, 5.62, 14.23], [-5.99, 2.81, 14.23], [-4.12, 2.81, 14.23], [-6.1, 4.22, 15.64], [-2.06, 7.03, 15.64], [-4.03, 8.43, 17.04], [-1.95, 5.62, 17.04], [-0.08, 5.62, 17.04], [-2.06, 7.03, 18.45], [-6.1, 4.22, 18.45], [-4.03, 5.62, 19.85], [-5.99, 2.81, 19.85], [-4.12, 2.81, 19.85], [-6.1, 4.24, 21.29], [-2.07, 7.07, 21.24], [-4.03, 8.45, 22.65], [-1.93, 5.57, 22.67], [-0.09, 5.66, 22.68], [-2.04, 7.12, 24.0], [-6.11, 4.39, 24.17], [-4.02, 5.66, 25.59], [-1.98, 8.27, 25.39], [-4.1, 2.96, 25.47], [-2.07, 7.09, 26.68], [-10.14, 7.02, 7.42], [-8.08, 11.24, 8.44], [-10.05, 8.22, 8.69], [-8.15, 8.55, 8.6], [1.96, 4.35, 9.93], [-10.13, 7.08, 10.09], [0.02, 2.79, 11.44], [-10.01, 5.54, 11.4], [-8.17, 5.61, 11.4], [-10.14, 7.03, 12.82], [1.97, 4.22, 12.82], [-12.1, 5.62, 14.23], [-10.03, 8.43, 14.23], [-8.16, 8.43, 14.23], [1.97, 4.22, 15.64], [-10.14, 7.03, 15.64], [0.01, 2.81, 17.04], [-10.03, 5.62, 17.04], [-8.16, 5.62, 17.04], [-10.14, 7.03, 18.45], [1.97, 4.22, 18.45], [-12.1, 5.62, 19.85], [-10.03, 8.43, 19.85], [-8.16, 8.43, 19.85], [1.98, 4.24, 21.29], [-10.14, 7.07, 21.23], [0.01, 2.82, 22.65], [-10.02, 5.57, 22.69], [-8.17, 5.65, 22.69], [-10.14, 7.13, 23.97], [1.96, 4.39, 24.15], [4.0, 5.63, 25.63], [-10.07, 8.21, 25.42], [-8.17, 8.57, 25.48], [-10.12, 6.94, 26.61], [-2.06, 1.4, 7.42], [-0.0, 5.62, 8.44], [-1.98, 2.59, 8.69], [-0.07, 2.93, 8.6], [-2.08, 4.35, 9.93], [-2.05, 1.46, 10.09], [-4.02, 2.79, 11.44], [2.1, 5.54, 11.4], [3.95, 5.61, 11.4], [-2.06, 1.41, 12.82], [-2.06, 4.22, 12.82], [0.01, 5.62, 14.23], [-1.95, 2.81, 14.23], [-0.08, 2.81, 14.23], [-2.06, 4.22, 15.64], [-2.06, 1.41, 15.64], [-4.03, 2.81, 17.04], [2.09, 5.62, 17.04], [3.95, 5.62, 17.04], [-2.06, 1.41, 18.45], [-2.06, 4.22, 18.45], [0.01, 5.62, 19.85], [-1.95, 2.81, 19.85], [-0.08, 2.81, 19.85], [-2.06, 4.25, 21.29], [-2.07, 1.45, 21.23], [-4.03, 2.83, 22.64], [2.1, 5.56, 22.68], [3.95, 5.65, 22.68], [-2.06, 1.5, 23.97], [-2.06, 4.39, 24.16], [-0.0, 5.64, 25.62], [-1.99, 2.63, 25.38], [-0.05, 2.94, 25.47], [-2.06, 1.43, 26.62], [2.04, 5.87, 48.46], [-8.01, 10.62, 47.72], [-10.74, 6.81, 46.81], [2.58, 3.69, 44.74], [-0.42, 1.37, 43.9], [-6.15, 10.23, 43.1], [2.09, 5.8, 41.15], [-8.0, 10.51, 40.28], [-10.7, 6.72, 39.48], [2.59, 3.69, 37.52], [-0.42, 1.37, 36.66], [-6.15, 10.23, 35.86], [2.09, 5.8, 33.9], [-7.97, 10.5, 33.05], [-10.69, 6.71, 32.24], [-9.53, 9.37, 30.32], [-0.35, 1.42, 29.39], [-6.28, 10.1, 28.52], [-4.02, 8.68, 48.46], [-1.95, 7.81, 47.72], [-4.69, 3.99, 46.81], [-3.48, 6.5, 44.74], [-6.48, 4.18, 43.9], [-0.1, 7.42, 43.1], [-3.97, 8.61, 41.15], [-1.94, 7.69, 40.28], [-4.64, 3.91, 39.48], [-3.47, 6.5, 37.52], [-6.48, 4.18, 36.66], [-0.1, 7.42, 35.86], [-3.97, 8.61, 33.9], [-1.9, 7.65, 33.13], [-4.65, 3.84, 32.26], [-3.47, 6.39, 30.55], [-6.48, 4.23, 29.2], [-0.2, 7.26, 28.75], [-3.01, 4.47, 48.46], [-0.94, 3.59, 47.72], [0.36, 5.4, 46.81], [-2.47, 2.29, 44.74], [-1.43, 5.59, 43.9], [0.91, 3.2, 43.1], [-2.96, 4.39, 41.15], [-0.93, 3.48, 40.28], [0.41, 5.31, 39.48], [-2.46, 2.29, 37.52], [-1.43, 5.59, 36.66], [0.91, 3.2, 35.86], [-2.96, 4.39, 33.9], [-0.91, 3.46, 33.08], [0.4, 5.31, 32.26], [-2.46, 2.16, 30.3], [-1.48, 5.44, 29.62], [0.85, 3.39, 28.73], [-9.06, 7.28, 48.46], [-7.0, 6.4, 47.72], [-5.7, 8.21, 46.81], [-8.52, 5.1, 44.74], [-7.49, 8.4, 43.9], [-5.14, 6.02, 43.1], [-9.02, 7.21, 41.15], [-6.99, 6.29, 40.28], [-5.65, 8.12, 39.48], [-8.51, 5.1, 37.52], [-7.49, 8.4, 36.66], [-5.14, 6.02, 35.86], [-9.02, 7.21, 33.9], [-6.98, 6.28, 33.0], [-5.66, 8.13, 32.25], [-8.58, 5.07, 30.08], [-7.57, 8.31, 29.4], [-5.1, 6.17, 28.82]], "largest_force_eV_per_A": 0.051}, "notes_on_the_results": {"warnings": ["BaTiO₃'s bare levels, and so the dipole, are those of its partly filled plane, and may be far from a real surface's. So may the line-up, where the crystals hardly bond."]}, "run_times": ["structure search with the learned potential PET-MAD and D3 (212 atoms): 672 s on 16 vCPUs (AMD EPYC).", "r²SCAN+rVV10 potentials and edges of a bulk crystal in our DFT code, 2 runs (3 to 5 atoms): 7 to 14 s each on 16 vCPUs (Intel Xeon).", "HSE06 band edges of a bulk crystal in our DFT code, 2 runs (3 to 5 atoms): 12 to 14 s each on 16 vCPUs (AMD EPYC, Intel Xeon).", "r²SCAN+rVV10 relaxation of a slab in our DFT code, 3 runs (72 to 212 atoms): 167 to 2,278 s each on 16 vCPUs (AMD EPYC, Intel Xeon).", "r²SCAN+rVV10 single point of a slab in our DFT code, 3 runs (72 to 212 atoms): 62 to 598 s each on 16 vCPUs (AMD EPYC)."]}